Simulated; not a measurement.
{"formula": "Sr4SnI4", "space_group": "C2/m", "property": "effective masses", "method": {"name": "r²SCAN+rVV10 without spin–orbit coupling or phonons, as the bare bands' conductivity masses, averaged over each edge's carriers at 300 K", "program": "The DFT code and BoltzTraP2 26.3.1", "known_error": "In our tests against HSE06 with spin–orbit coupling, r²SCAN's mean masses were 8% off for the electrons of 12 semiconductors and 13% off for the holes of nine, which were mostly too light."}, "notes": ["A carrier's mass is the harmonic mean over directions.", "The distance to the next band is the least at one k-point, among the states within 0.1 eV of the edge.", "Coordinates of k are in the reciprocal axes of the conventional cell."], "caution": "The crystal's structure or ground state is in some doubt; see the notes after the results.", "structure": {"cell": {"a": 15.753, "b": 4.816, "c": 11.434, "beta": 118.91}, "sites": [["Sr", "4i", 0.1854, 0, 0.285], ["Sr", "4i", 0.4128, 0, 0.0963], ["Sn", "2a", 0, 0, 0], ["I", "4i", 0.195, 0, 0.7931], ["I", "4i", 0.3905, 0, 0.5817]], "relaxed_in": "r²SCAN+rVV10", "starting_structure": "a guess, made by putting other elements into another crystal's structure, and relaxing or resizing it with learned potentials"}, "values": {"electron_mass_mₑ": 0.41, "electron_masses_by_direction_mₑ": {"along b": 0.26, "at 4° from [10−1]": 0.41, "at 21° from the normal to the ab plane": 1.1}, "electron_density_of_states_mass_mₑ": 0.54, "effective_density_of_conduction_states_at_300_K_per_cm3": 1e+19, "conduction_bottom_at": "zone-boundary point k = (1, 0, 0)", "distance_to_the_next_conduction_band_eV": 0.61, "hole_mass_mₑ": 0.71, "hole_masses_by_direction_mₑ": {"along b": 0.25, "at 13° from the normal to the bc plane": 7.3, "at 13° from c": 11}, "hole_density_of_states_mass_mₑ": 1.7, "effective_density_of_valence_states_at_300_K_per_cm3": 5.6e+19, "valence_top_at": "Γ", "distance_to_the_next_valence_band_eV": 0.76}, "ground_state": {"method": "r²SCAN+rVV10", "program": "dft", "energy_above_hull_meV_per_atom": 0, "magnetic_order": "none"}, "notes_on_the_results": {"notes": ["The remaining notes are on the crystal's structure and ground state.", "In r²SCAN+rVV10, a gap as narrow as this crystal's is often half the real one, or less."]}, "run_times": {"this_property": ["r²SCAN+rVV10 single point with band energies, 6 runs (9 atoms, 81 k-points): from 12 s (bands at 320 k-points) to 19 s (bands at 43 k-points) on 16 vCPUs, summing to 94 s.", "BoltzTraP2, band interpolation and Boltzmann transport (9 atoms, 2 bands, 768 irreducible k-points): 20 s on 4 vCPUs (AMD EPYC).", "Together these used 26 vCPU-minutes."]}}